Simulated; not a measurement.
{"formula": "Ta3PdAu", "space_group": "I4mm", "property": "Bader charges", "method": {"name": "r²SCAN, with Bader's analysis of the density", "program": "our DFT code", "known_error": "In our tests on over 100 crystals, our DFT code's and VASP's mean charges of an element differed by 0.01 e in the median, and by about 0.3 e at most, in perchlorates, where our DFT code's match a calculation with all the electrons."}, "notes": ["Sites are numbered by element in the order of the structure's list, and are given only where an element's atoms differ by 0.05 e or more.", "A Bader charge is not an oxidation state: in a salt it's usually smaller, and in an alloy it also counts how the atoms share the space.", "Our own script averages the atoms' charges, and gives any maximum of the density on a bond between two like atoms of a non-metal or metalloid to those atoms.", "Electrons between the atoms, as in an electride, count as an atom's unless the density has a maximum there.", "The values leave out spin–orbit coupling."], "values": {"mean_charges_e": {"Ta": 0.55, "Pd": -0.74, "Au": -0.93}, "charges_of_unlike_sites_e": {"Ta1": 0.73, "Ta2": 0.78, "Ta3": 0.15}, "mean_basin_volumes_Å3": {"Ta": 16.2, "Pd": 17.3, "Au": 19.7}}, "structure": {"cell": {"a": 3.338, "c": 15.355}, "sites": [["Ta", "2a", 0, 0, 0], ["Ta", "2a", 0, 0, 0.2081], ["Ta", "2a", 0, 0, 0.6021], ["Pd", "2a", 0, 0, 0.7993], ["Au", "2a", 0, 0, 0.4008]], "relaxed_in": "r²SCAN", "starting_structure": "a guess, made by putting other elements into another crystal's structure, and relaxing or resizing it with learned potentials"}, "ground_state": {"method": "r²SCAN", "program": "our DFT code", "energy_above_hull_meV_per_atom": 0, "magnetic_order": "none"}, "run_times": {"this_property": ["Our DFT code, r²SCAN single point with Bader charges (5 atoms, 1,125 k-points): 36 s on 4 vCPUs (AMD EPYC)."]}}